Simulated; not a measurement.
{"property": "how strain changes a point defect's energies", "host": "wurtzite GaN", "formula": "GaN", "defect": "Cl on a site of N", "symbol": "Cl_N", "method": "Plane-wave PAW DFT, in a supercell of 156 sites with one k-point away from Γ, Gaussian smearing of 0.01 eV and no symmetry, at 0 K and without vibrations, dispersion or spin–orbit coupling. Each charge starts from its own lowest site, structure and spin, which a search of many sites, rebonded shapes and random moves had found in r²SCAN and HSE06, without strain. HSE06 relaxed the atoms to 0.005 eV/Å without strain, and to 0.01 at each strain of the series. DD-r²SCAN and r²SCAN each moved the atoms again, without strain. Each method has its own lattice and elastic constants, and its cutoff's middle is 510 eV in HSE06, 570 eV in DD-r²SCAN and 570 eV in r²SCAN. DD-r²SCAN is a dielectric-dependent global hybrid on r²SCAN, whose 18.4% of exact exchange is the inverse of r²SCAN's optical permittivity. G₀W₀ gives only the slope of the host's gap, on r²SCAN's orbitals and lattice and among 6×6×2 k-points, and warned that its gap or screening isn't converged. Each relaxed cell was searched for lower electronic states. A strained one starts from the unstrained structure and magnetic order, so another form may come lower under strain. Dipoles come from the stress less the perfect supercell's, averaged over the defect's own symmetry. Charged formation energies have Kumagai and Oba's correction, with r²SCAN's static permittivity and its slope in the strain. Their dipoles take the band edge's own slope, in place of the program's estimated offset.", "known_error": "Against measurements, and as a share of their mean size, HSE06 missed the volumes of 12 dopants in Si, Ge, GaAs and diamond by 20% on average, the pressure shifts of 16 levels in Si, Ge, GaAs and InP by 19%, and the traceless dipoles of 6 defects in Si and diamond by 26%, with every clear sign right. Most of those levels' shifts are largely the band's own. No other host was checked, and so no oxide or nitride.", "definitions": "Strain and stress are positive in tension. The conventional cell's a lies along x and its b in the plane of x and y, and tensors are listed as xx, yy, zz, yz, xz and xy. The elastic dipole is minus the formation energy's slope in the strain, with the atoms' chemical potentials fixed. The relaxation volume is that energy's slope in the pressure, where 1 Å³ is 6.24 meV/GPa. It's the crystal's change of volume at a fixed number of sites. An atom's listed neighbours are only its nearest, and may leave out bonds that are over about a tenth longer. A charged defect's values depend on where its electrons go, and have the Fermi level tied to the valence band's top unless they name the conduction band. Where a strain splits either edge, dipoles and slopes take its mean, while the series takes the highest valence state and the lowest conduction one. Under biaxial strain the crystal is a film on the named plane with a free face, and under uniaxial stress a bar along the named direction with free sides, both by linear elasticity. The values hold only for the printed form and its copies under the host's symmetry. Any form on an unlike site or along an unlike bond (basal instead of along c, or the reverse) wasn't strained, though it can lie close in energy and have slopes of the other sign.", "notes": [], "host_crystal": {"space_group": "P6_3mc", "a_b_c_Å": {"HSE06": [3.185, 3.185, 5.178], "DD-r²SCAN": [3.171, 3.171, 5.157], "r²SCAN": [3.184, 3.184, 5.184]}, "volume_per_atom_Å3": {"HSE06": 11.37, "DD-r²SCAN": 11.23, "r²SCAN": 11.38}, "bulk_modulus_GPa": {"HSE06": 199, "DD-r²SCAN": 209, "r²SCAN": 196}, "elastic_constants_in_HSE06_GPa": {"C11": 368, "C12": 134, "C13": 96, "C33": 402, "C44": 101, "C66": 117}, "band_gap_eV": {"HSE06": 3.22, "DD-r²SCAN": 3.81, "r²SCAN": 2.37}, "gap_under_pressure_meV_per_GPa": {"HSE06": 38.6, "DD-r²SCAN": 37.6, "r²SCAN": 35.7, "G₀W₀": 46.2}, "dipole_to_add_per_unit_charge_for_the_conduction_band_in_HSE06_eV": [5.9, 5.9, 11.2, 0.0, 0.0, 0.0]}, "states": [{"charge": 2, "net_spin_μB": 0, "structure_in_HSE06": {"point_group_within_0.1_Å": "3m", "in_words": "One Cl has 4 Ga at 2.37 to 2.42 Å, and lies on a site of N, which in the perfect crystal has 4 neighbours at a mean 1.95 Å. The host's other largest moves are Ga by 0.51 Å, Ga by 0.41 Å, Ga by 0.41 Å and Ga by 0.41 Å.", "nearest_atoms_Å": ["Cl 0.00 0.00 0.00", "Ga 1.93 1.11 0.81", "Ga 0.00 -2.23 0.81", "Ga -1.93 1.11 0.81", "Ga 0.00 0.00 -2.42"]}, "Bader_charges_and_volumes_in_HSE06": "Cl -0.68 e and 20.0 Å³; the perfect host's Ga +1.69 e and 9.1 Å³; the perfect host's N -1.69 e and 13.7 Å³", "elastic_dipole_eV": {"HSE06": [20.0, 20.0, 14.1, 0.0, 0.0, 0.0], "DD-r²SCAN": [20.7, 20.7, 14.5, 0.0, 0.0, 0.0], "r²SCAN": [20.5, 20.5, 14.2, 0.0, 0.0, 0.0]}, "relaxation_volume_Å3": {"HSE06": 14.5, "DD-r²SCAN": 14.3, "r²SCAN": 15.0}, "relaxation_volume_with_the_Fermi_level_at_the_conduction_band_Å3": {"HSE06": 26.9, "DD-r²SCAN": 26.3, "r²SCAN": 26.5}, "slopes_of_the_formation_energy": {"meV_per_%_of_biaxial_strain": {"(0 0 1)": {"HSE06": -333, "DD-r²SCAN": -344, "r²SCAN": -344}}, "meV_per_%_of_strain_under_uniaxial_stress": {"[1 0 0]": {"HSE06": -113, "DD-r²SCAN": -116, "r²SCAN": -116}}}}], "agreement_of_the_methods": "Each of the defect's volumes and slopes has 3 methods. Of the 4 that aren't close to zero, they agree on every sign, and their range is a median 3% of the largest size.", "series_in_HSE06": {"hydrostatic_pressure": {"volume_change_%": [-1.5, 0.0, 1.5], "pressure_GPa": [3.09, 0.0, -2.88], "band_gap_eV": [3.341, 3.225, 3.11], "charge_+2": {"change_in_formation_energy_meV": [272, 0, -265], "the_same_at_the_conduction_band_meV": [504, 0, -495], "mean_distance_from_Cl_to_its_4_nearest_Ga_Å": [2.368, 2.381, 2.395]}}, "biaxial_strain_on_(0 0 1)": {"strain_%": [-2.0, -1.0, 0.0, 1.0, 2.0], "stress_GPa": [-9.77, -4.71, 0.0, 4.37, 8.4], "volume_change_per_unit_strain": 1.52, "band_gap_eV": [3.321, 3.282, 3.225, 3.094, 2.944], "rise_of_the_valence_top_beyond_its_mean_slope_meV": [15, 4, 0, 62, 137], "charge_+2": {"change_in_formation_energy_meV": [688, 339, 0, -211, -398], "the_same_at_the_conduction_band_meV": [880, 453, 0, -473, -960], "mean_distance_from_Cl_to_its_4_nearest_Ga_Å": [2.353, 2.367, 2.381, 2.396, 2.412]}}, "uniaxial_stress_along_[1 0 0]": {"strain_%": [-1.0, 0.0, 1.0], "stress_GPa": [-3.15, 0.0, 3.02], "volume_change_per_unit_strain": 0.52, "band_gap_eV": [3.206, 3.225, 3.166], "rise_of_the_valence_top_beyond_its_mean_slope_meV": [39, 0, 36], "charge_+2": {"change_in_formation_energy_meV": [189, 0, -44], "the_same_at_the_conduction_band_meV": [151, 0, -162], "mean_distance_from_Cl_to_its_4_nearest_Ga_Å": [2.376, 2.381, 2.386]}}}, "run_times": ["HSE06 relaxation and search for lower states of the perfect supercell, in the DFT code (156 atoms): 30 s on one H200.", "HSE06 relaxation and search for lower states, in the DFT code (156 atoms): 33 s on one H200.", "HSE06 relaxations and searches for lower states under strain of the perfect supercell, in the DFT code, 3 runs (156 atoms): 46 to 88 s each on one H200.", "HSE06 relaxations and searches for lower states under strain, in the DFT code (156 atoms): 165 s on one H200.", "DD-r²SCAN relaxation and search for lower states of the perfect supercell, in the DFT code (156 atoms): 40 s on one H200.", "DD-r²SCAN relaxation and search for lower states, in the DFT code (156 atoms): 39 s on one H200.", "r²SCAN relaxation and search for lower states of the perfect supercell, in the DFT code (156 atoms): 181 s on 8 vCPUs (AMD EPYC).", "r²SCAN relaxation and search for lower states, in the DFT code (156 atoms): 180 s on 8 vCPUs (AMD EPYC)."]}